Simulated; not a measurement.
{"property": "ideal shear strength", "host": "NbN", "host_structure": "rock-salt", "load": "shear on (0 0 1) along [1 1 0]", "series": ["Ideal strengths of rock-salt NbN", "The ideal strength of rock-salt crystals in shear on (0 0 1) along [1 1 0]"], "definition": "The crystal's (0 0 1) planes, whose normal is z, are sheared evenly towards [1 1 0], which is x, with its atoms and the other five stresses relaxed. The ideal strength is the first peak of the true stress against the engineering strain, along a path that keeps the cell's periodicity and the symmetry that the load leaves. It is an upper bound for a crystal with no defects, and real ones usually fail far below it.", "method": "r²SCAN, PBEsol and RPBE each relaxed the crystal and followed its own path, in VASP 6.6.1 (a patched build), in a cell of 2 atoms with 6,859 k-points and Methfessel–Paxton smearing of 0.2 eV. All values are from plane waves to 600 eV and the PAW datasets Nb_sv_GW and N_GW_new. Stresses were corrected for the basis's Pulay stress. An optimiser of ours relaxed whatever the load's symmetry leaves free, until what was left should change the stress by about 1% or 0.02 GPa, though a point, even the peak, can be some 6% high where the crystal is about to give way. The highest point was then nudged, within that symmetry, and relaxed again more tightly. A fall of under 2% or 0.12 GPa isn't counted as a peak. The peak is the highest calculated point, so its strain can be off by half a step, and its stress can be about 2% low. The runs had no spin, and at the highest stress a start from parallel moments found no lower state. There is no spin–orbit coupling, zero-point motion or temperature.", "known_errors": "On the cases calculated so far, the main method missed its check against published measurements, most of them taken from abstracts or at second hand: a crystal's lowest limit in shear differed from the stress at an indenter's first pop-in by 38% (1.9 GPa) at the median of 22 crystals, and was the higher in 12, and the order was right in 83% of the pairs whose measurements differ by over 30%. In a sample of cases, a finer k-mesh with less smearing moved most peaks by under 1%, but several metals' by up to 7%. Where a curve pauses, the mesh can also decide whether that pause counts as the first peak, and so change the value severalfold. Single points in a second code, our DFT code, on the same structures gave most peak stresses within 2%, and all over 1 GPa within 6%. A metal's first slope is less certain than its peak. ", "doubts": ["Some of these results are doubtful; see the notes after them."], "peak_stress_GPa": {"r2SCAN": 29.3, "PBEsol": 30.0, "RPBE": 26.6}, "agreement": "The methods span 3.4 GPa, or 12% of their mean size.", "strain_at_the_peak_percent": {"r2SCAN": 43.7, "PBEsol": 42.0, "RPBE": 42.0}, "how_the_path_ends": {"r2SCAN, PBEsol and RPBE": "The stress passes through a smooth peak."}, "earlier_instability": "Whether a distortion that the path forbids sets in earlier wasn't tested.", "peak_stress_over_modulus_under_this_load_r2SCAN": 0.447, "unstrained_crystal": {"space_group": "Fm-3m (225)", "conventional_cell_to_which_the_indices_refer": {"r2SCAN": {"a_ang": 4.411}, "PBEsol": {"a_ang": 4.381}, "RPBE": {"a_ang": 4.442}}, "modulus_under_this_load_from_the_elastic_constants_r2SCAN_GPa": 66, "the_same_from_a_parabola_through_the_path's_first_three_points_r2SCAN_GPa": 62, "structure_r2SCAN": {"cell_ang": [[1.56, 1.56, 2.206], [1.56, -1.56, 2.206], [3.119, 0.0, 0.0]], "atoms_ang": ["Nb 0.000 0.000 0.000", "N 3.119 0.000 2.206"]}}, "path_r2SCAN": {"columns": ["strain_percent", "stress_GPa", "energy_meV_per_atom", "volume_change_percent", "strain_along_z_percent", "the_Nb–N_bond_that_stretches_most_ang"], "rows": ["0.0 | 0.0 | 0.0 | 0.0 | 0.0 | 2.206", "1.4 | 0.92 | 0.4 | 0.0 | 0.0 | 2.206", "3.5 | 2.5 | 2.8 | 0.0 | 0.0 | 2.207", "7.0 | 5.63 | 12.2 | 0.0 | 0.0 | 2.212", "10.5 | 8.15 | 28.4 | 0.0 | 0.1 | 2.221", "14.0 | 9.95 | 49.7 | 0.1 | 0.2 | 2.232", "15.8 | 10.1 | 61.2 | 0.1 | 0.3 | 2.239", "17.5 | 10.4 | 73.0 | 0.1 | 0.3 | 2.246", "21.0 | 12.0 | 99.0 | 0.1 | 0.3 | 2.261", "24.5 | 14.3 | 130.2 | 0.1 | 0.4 | 2.279", "28.0 | 17.2 | 167.9 | 0.1 | 0.4 | 2.298", "31.5 | 20.9 | 214.0 | 0.1 | 0.5 | 2.323", "35.0 | 24.6 | 269.6 | 0.3 | 0.9 | 2.355", "38.5 | 27.4 | 334.2 | 0.5 | 1.4 | 2.391", "42.0 | 29.0 | 405.6 | 0.9 | 1.9 | 2.431", "43.7 | 29.3 | 440.2 | 1.2 | 2.4 | 2.455", "45.5 | 29.0 | 478.8 | 1.4 | 2.8 | 2.479"]}, "path_PBEsol_strain_percent_and_stress_GPa": "0.0 0.0; 1.4 0.98; 3.5 2.66; 7.0 6.02; 10.5 8.77; 14.0 10.9; 15.8 11.2; 17.5 11.5; 21.0 13.2; 24.5 15.5; 28.0 18.4; 31.5 22.0; 35.0 25.6; 38.5 28.4; 42.0 30.0; 45.5 29.7", "path_RPBE_strain_percent_and_stress_GPa": "0.0 0.0; 1.4 0.9; 3.5 2.41; 7.0 5.39; 10.5 7.83; 14.0 9.65; 15.8 9.95; 17.5 10.3; 21.0 11.9; 24.5 14.2; 28.0 16.9; 31.5 20.1; 35.0 23.2; 38.5 25.5; 42.0 26.6; 43.8 26.6; 44.6 26.3; 45.5 25.3", "at_the_highest_stress_r2SCAN": {"space_group": "C2/m (12)", "stresses_xx_yy_zz_yz_xz_xy_GPa_tension_positive": [0.03, -0.03, 0.03, 0.0, 29.3, 0.0], "bonds_in_the_cell_with_their_lengths_unstrained_and_here_ang": ["2 Nb–N: 2.21 to 2.45", "4 Nb–N: 2.21 to 2.19"], "structure": {"cell_ang": [[2.49, 1.575, 2.258], [2.49, -1.575, 2.258], [3.053, 0.0, 0.0]], "atoms_ang": ["Nb 0.000 0.000 0.000", "N 4.016 0.000 2.258"]}}, "notes_on_the_results": {"doubts": ["In r²SCAN this structure is unstable, or nearly so, even with no load: its lowest phonon is 10.63i THz at q = (1, 0, 0), and its stiffness's least eigenvalue 65 GPa. So the values are those of a crystal that may distort only as far as its cell and symmetry allow.", "The peak is far out, so a distortion that the path forbids may well set in much earlier."]}, "run_times": ["r²SCAN relaxation of the crystal, in VASP (2 atoms): 236 s on 16 vCPUs (AMD EPYC).", "r²SCAN relaxations along the path, in VASP, 3 runs (2 atoms): 748 to 2,386 s each on 16 vCPUs (AMD EPYC).", "r²SCAN single point at the peak, and a trial of moments, in VASP (2 atoms): 609 s on 16 vCPUs (AMD EPYC).", "r²SCAN phonons and stiffness of the unstrained crystal, in VASP (32 atoms): 1,717 s on 32 vCPUs (AMD EPYC).", "PBEsol relaxation of the crystal, in VASP (2 atoms): 28 s on 16 vCPUs (Intel Xeon).", "PBEsol relaxations along the path, in VASP, 2 runs (2 atoms): 176 to 1,214 s each on 16 vCPUs (AMD EPYC, Intel Xeon).", "RPBE relaxation of the crystal, in VASP (2 atoms): 28 s on 16 vCPUs (AMD EPYC).", "RPBE relaxations along the path, in VASP, 2 runs (2 atoms): 326 to 1,221 s each on 16 vCPUs (AMD EPYC, Intel Xeon)."]}